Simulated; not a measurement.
{"formula": "Au3O4", "space_group": "P2_1/c", "property": "plasma frequency and Fermi velocity", "method": {"name": "r²SCAN", "program": "The DFT code and BoltzTraP2 26.3.1", "known_error": "In our tests on 28 metals, its plasma frequencies missed the measured ones by 13% in the median and were mostly too high, most of all in the magnets Fe and FeSn, at 1.7 and 2.6 times the measured."}, "notes": ["BoltzTraP2 interpolated the bands from 6000 irreducible k-points. The sums over the Fermi surface are at 300 K, without spin–orbit coupling. The plasma frequency is Drude's, unscreened. All electrons are taken to have one mean free path λ, which isn't calculated. Correlations that make electrons heavier are left out.", "These are the figures of the magnetic order that is given, and can change much with that order.", "The remaining notes are on the crystal's structure and ground state.", "Without a U, r²SCAN can turn an insulating oxide or halide with moments into a metal.", "r²SCAN can give a metal moments that are too large, or that the real one lacks, and can choose the wrong order."], "caution": "The crystal's structure or ground state is in some doubt; see the notes after the results.", "structure": {"cell": {"a": 3.938, "b": 9.097, "c": 5.691, "beta": 106.13}, "sites": [["Au", "2a", 0, 0, 0], ["Au", "4e", 0.283, 0.1374, 0.5524], ["O", "4e", 0.0629, 0.19, 0.8318], ["O", "4e", 0.4485, 0.0456, 0.2704]], "relaxed_in": "r²SCAN", "starting_structure": "a guess, made by putting other elements into another crystal's structure, and relaxing or resizing it with learned potentials"}, "values": {"plasma_frequency_eV": 1.9, "rms_fermi_velocity_1e5_m_per_s": 2.28, "resistivity_times_mean_free_path_1e-16_ohm_m2": 33.7, "lowest_plasma_frequency_eV": 1.57, "highest_plasma_frequency_eV": 2.07, "resistivity_times_mean_free_path_along_best_axis_1e-16_ohm_m2": 29.3, "resistivity_times_mean_free_path_along_worst_axis_1e-16_ohm_m2": 47.0, "spin_polarisation_of_current_percent": -1}, "ground_state": {"method": "r²SCAN", "program": "dft", "energy_above_hull_meV_per_atom": 50, "magnetic_order": "ferromagnetic", "kind_of_order_is_decided_in_this_method": false}, "notes_on_the_results": {"notes": ["The plasma frequency is 2.07 eV at 4° from c, 2.01 along b and 1.57 at 4° from the normal to the bc plane, with a root mean square of 1.90.", "The resistivity times λ is 29.3 × 10⁻¹⁶ Ω m² along b, 29.8 at 8° from c and 47.0 at 8° from the normal to the bc plane, with a harmonic mean of 33.7.", "The mean plasma frequency is 1.33 eV for the majority spin and 1.35 eV for the minority spin, which add in squares. In these sums the two spins have 0.18 and 0.19 states per eV and atom, with root-mean-square velocities of 2.28 and 2.27 × 10⁵ m/s. With one relaxation time, the current's spin polarisation is 1%, in favour of the minority spin.", "The remaining notes are on the crystal's structure and ground state.", "The magnetic order is undecided, since the lowest states are too close to rank with confidence."]}, "run_times": {"this_property": ["r²SCAN single point with band energies, 21 runs (14 atoms, 462 k-points, spin-polarised): from 33 s (bands at 126 k-points) to 83 s (bands at 667 k-points) on 16 vCPUs (AMD EPYC), summing to 21 min.", "BoltzTraP2, band interpolation and Boltzmann transport, 4 runs (14 atoms, 8 bands): from 4 s (126 irreducible k-points) to 38 s (2,184 irreducible k-points) on 4 vCPUs (AMD EPYC), summing to 54 s.", "BoltzTraP2, band interpolation and Boltzmann transport (14 atoms, 8 bands, 6,000 irreducible k-points): 83 s on 32 vCPUs (AMD EPYC).", "Together these used 6.4 vCPU-hours."]}}